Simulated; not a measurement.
{"material": "R-3c NdAlO₃(10-14) on P-4m2 CdZnTe₂(100) [zincblende (110)]", "family": "junctions of semiconductors and insulators", "design": {"substrate": "CdZnTe2", "film": "NdAlO3", "fit": 1}, "method": "One abrupt interface between two stoichiometric slabs in vacuum, at 0 K, with the film strained to the substrate. Indices are on the axes of each space group's standard setting. Each crystal was relaxed beforehand in r²SCAN+rVV10 in VASP. The learned potential PET-MAD ranked its faces and endings, and with D3 chose the arrangement, and but for magnetic metals and some other magnets set the film's thinning and inner displacements and each slab's far face, which DFT holds as they are. r²SCAN+rVV10 in our DFT code (PAW, 480 eV, dipole correction) relaxed up to 6 Å on each side of the interface, and the same atoms of each slab alone, for up to three pairs of endings. The values are those of the pair with the highest work of separation less the cost of its two cuts, which is the potential's less what the bare slabs gain in DFT. Band edges are those of the unstrained bulk crystals in HSE06, plus any spin–orbit shift from r²SCAN in VASP, lined up by the atoms' potentials in each slab's middle, and followed to the interface along any field there.", "check_against_measurements": {"summary": "The valence offsets were compared with published measurements on 103 pairs, whatever face was measured, and the conduction offsets on 40, many of them derived from measured gaps. They were 0.91 and 0.93 eV off (root mean square). Half of the valence offsets were within 0.38 eV, but 19 missed by over 1 eV, and the worst by 3.9 eV. Sorted afterwards, those with a face that is said to be made neutral by a partly filled plane, or with a warning of a field, did no better than predicting no change, and those with a gap of over 6 eV were about 1.2 eV off. The work and the dipole are unchecked. About a fifth of the library was added after this comparison: most of its magnets, ordered alloys and semimetals, every crystal of over 24 atoms, and those with Pr, Nd or a noble gas.", "properties": {"valence offset": {"bar": "missed, with a mean error in a change of 0.92 eV, against a bar of 0.35 and 1.76 for predicting no change", "least_change_taken_as_resolved": "0.95 eV"}, "conduction offset": {"bar": "missed, with a mean error in a change of 0.70 eV, against a bar of 0.35 and 1.42 for predicting no change", "least_change_taken_as_resolved": "0.95 eV"}}}, "warnings": ["Under this face, CdZnTe₂'s ordered cell has planes with unlike shares of Cd and Zn, where a random alloy's are alike. So its bare levels and the values belong to this ordering and ending, and needn't be the alloy's.", "The 4f electrons of Nd are held in the core, as for a trivalent atom, by pslibrary's PAW files with an added f projector that was set by agreement with VASP.", "CdZnTe₂ is a small ordered cell, which stands for a crystal whose mixed atoms are usually disordered. Its gap and band edges may differ from a random one's by a few tenths of an eV.", "In real NdAlO₃, 4f levels can lie inside this gap, which may then be narrower by half an eV or more, and neither code has them.", "Nothing tests how far the two crystals would react in time, or whether this interface could be grown. Other faces, endings or oxygen contents can give very different values."], "caution": "Some of these results are doubtful; see the notes after them.", "substrate": {"formula": "CdZnTe2", "space_group": "P-4m2", "lattice_lengths_A": [4.431, 4.431, 6.381], "face": "(100)", "cells_in_the_ending": 1, "outer_planes_before_relaxing": "ZnTe, CdTe at 2.2 Å", "on_the_relaxed_bare_face": "each element's outermost atom lies at a depth of 0.0 Å for Te, 0.8 Å for Zn and 2.3 Å for Cd", "hse06_gap_eV": 1.53, "r2scan_rvv10_gap_without_spin_orbit_coupling_eV": 1.36, "spin_orbit_coupling_included": true, "bare_ionisation_energy_eV": 5.42, "bare_electron_affinity_eV": 3.89}, "film": {"formula": "NdAlO3", "space_group": "R-3c", "lattice_lengths_A": [5.316, 5.316, 12.875], "face": "(10-14)", "cells_in_the_ending": 1, "outer_planes_before_relaxing": "O₂, Nd₂Al₂O₂ at 1.2 Å, O₄ at 2.5 Å (the cut goes through a plane of O₄, and leaves it partly filled, with O₂)", "on_the_relaxed_bare_face": "each element's outermost atom lies at a depth of 0.0 Å for O, 0.9 Å for Nd and 1.0 Å for Al", "note": "The lattice lengths are the unstrained crystal's, and the bare levels the strained film's.", "hse06_gap_eV": 5.68, "r2scan_rvv10_gap_without_spin_orbit_coupling_eV": 4.71, "spin_orbit_coupling_included": true, "bare_ionisation_energy_eV": 7.77, "bare_electron_affinity_eV": 2.09}, "fit": "2 cells of NdAlO₃(10-14) on 3 of CdZnTe₂(100), with [20-2-1] along [011], in 84.8 Å² and 200 atoms; the film is strained by +4.2% and +2.2% in the plane and −1.7% along its normal", "values": {"valence_offset_eV": -3.0, "conduction_offset_eV": 1.15, "work_of_separation_J_per_m2": 0.77, "shortest_distance_across_A": 1.96, "interface_dipole_eV": -0.65, "alignment": "straddling (type I), with the lower conduction edge in CdZnTe₂ and the higher valence edge in CdZnTe₂"}, "standard_errors": {}, "definitions": {"valence_offset_eV": "The film's valence edge less the substrate's.", "conduction_offset_eV": "The film's conduction edge less the substrate's.", "work_of_separation_J_per_m2": "The energy to part the interface into two relaxed slabs, with the film still strained.", "shortest_distance_across_A": "The shortest distance between an atom of the substrate and one of the film.", "interface_dipole_eV": "How far joining raises the film's levels against the substrate's, from where a common vacuum level puts them."}, "search": ["the learned potential PET-MAD, with D3's dispersion, relaxed 32 placings of 2 pairs of endings, and has a work of separation of 0.82 J/m² for this one", "CdZnTe₂ ends, before relaxing and in one cell of its face, in ZnTe, CdTe at 2.2 Å", "NdAlO₃ ends, before relaxing and in one cell of its face, in O₂, Nd₂Al₂O₂ at 1.2 Å, O₄ at 2.5 Å (the cut goes through a plane of O₄, and leaves it partly filled, with O₂)", "CdZnTe₂'s indices are on its ordered cell's axes, and its (100) is the (110) face of its parent zincblende", "the potential has no spin, and was given La in place of Nd"], "other_endings": ["in the same DFT with CdZnTe₂ ending in CdTe, ZnTe at 2.2 Å, which ranks 0.06 J/m² behind: valence offset −2.98 eV, conduction offset +1.17 eV, dipole −0.53 eV and work of separation 0.72 J/m², with a bare ionisation energy of 5.32 eV for CdZnTe₂ and O–Cd nearest across (its joined cell's furthest atom, of Cd, moved 0.68 Å)"], "bonding": "shortest distance across 1.96 Å (O–Zn, the film's atom first); contacts within 1.17 times their covalent radii and 0.7 Å of both atoms' shortest: O–Zn 3.5 per nm² at 1.96–1.97 Å, Al–Te 1.2 per nm² at 3.00 Å, Nd–Te 4.7 per nm² at 3.16–3.67 Å", "structure": {"cell_A": [[4.431, 6.381, 0.0], [-8.861, 6.381, 0.0], [0.0, 0.0, 53.76]], "symbols": "Cd Te Zn Te Cd Te Zn Te Cd Te Zn Te Cd Te Zn Te Cd Te Zn Te Cd Te Zn Te Cd Te Zn Te Cd Te Zn Te Cd Te Zn Te Cd Te Zn Te Cd Te Zn Te Cd Te Zn Te Cd Te Zn Te Cd Te Zn Te Cd Te Zn Te O O Nd Nd Al Al O O O O O O Nd Nd Al Al O O O O O O Nd Nd Al Al O O O O O O Nd Nd Al Al O O O O O O Nd Nd Al Al O O O O O O Nd Nd Al Al O O O O O O Nd Nd Al Al O O O O O O Nd Nd Al Al O O O O O O Nd Nd Al Al O O O O O O Nd Nd Al Al O O O O O O Nd Nd Al Al O O O O O O Nd Nd Al Al O O O O O O Nd Nd Al Al O O O O O O Nd Nd Al Al O O O O", "substrate_atoms": 60, "positions_from_the_learned_potential_A": [[-4.43, 5.92, 7.82], [-2.22, 10.85, 7.1], [-2.22, 9.61, 9.41], [-4.43, 8.13, 9.47], [-4.43, 6.38, 11.67], [-2.22, 11.03, 11.67], [-2.22, 9.57, 13.89], [-4.43, 8.11, 13.89], [-4.43, 6.38, 16.1], [-2.22, 11.03, 16.1], [-2.22, 9.57, 18.32], [-4.43, 8.11, 18.32], [-4.43, 6.38, 20.53], [-2.22, 11.03, 20.53], [-2.2, 9.57, 22.73], [-4.4, 8.1, 22.79], [-4.27, 6.48, 25.13], [-6.58, 4.86, 24.76], [-2.29, 10.17, 27.12], [-4.33, 8.34, 27.28], [-4.43, 12.3, 7.82], [2.21, 4.46, 7.1], [2.21, 3.23, 9.41], [-0.0, 1.75, 9.47], [0.0, 0.0, 11.67], [2.22, 4.65, 11.67], [2.22, 3.19, 13.89], [0.0, 1.73, 13.89], [0.0, 0.0, 16.1], [2.22, 4.65, 16.1], [2.22, 3.19, 18.32], [0.0, 1.73, 18.32], [0.0, 0.0, 20.53], [2.22, 4.65, 20.53], [-6.65, 9.52, 22.73], [-0.06, 1.76, 22.71], [4.35, 6.27, 24.78], [2.1, 4.62, 24.92], [2.1, 3.04, 27.01], [0.06, 1.23, 27.23], [-0.0, 5.92, 7.82], [-2.22, 4.46, 7.1], [-2.22, 3.23, 9.41], [-0.0, 8.13, 9.47], [0.0, 6.38, 11.67], [-2.22, 4.65, 11.67], [-2.22, 3.19, 13.89], [-0.0, 8.11, 13.89], [0.0, 6.38, 16.1], [-2.22, 4.65, 16.1], [-2.22, 3.19, 18.32], [-0.0, 8.11, 18.32], [0.0, 6.38, 20.53], [-2.22, 4.65, 20.53], [-2.25, 3.26, 22.81], [0.0, 8.12, 22.68], [-0.14, 6.3, 24.79], [-2.23, 4.52, 25.15], [-2.29, 2.49, 27.01], [-0.36, 8.29, 26.73], [-0.37, 5.44, 46.66], [-4.29, 3.46, 46.66], [-2.33, 4.41, 45.75], [-0.15, 7.63, 45.75], [-1.05, 1.12, 45.58], [0.81, 4.56, 45.59], [-0.17, 2.86, 45.68], [-2.29, 9.17, 45.64], [-2.26, 6.7, 44.66], [-2.47, 2.08, 44.66], [-4.66, 3.79, 44.07], [0.03, 5.15, 44.07], [2.1, 6.02, 43.03], [-0.13, 2.85, 43.04], [-1.23, 6.03, 43.05], [-3.45, 2.83, 43.04], [-0.19, 7.68, 43.09], [-2.27, 4.38, 43.03], [-2.26, 1.86, 41.89], [-2.49, 6.88, 41.9], [-0.2, 5.43, 41.54], [-4.38, 3.57, 41.53], [-2.34, 4.45, 40.39], [-0.12, 7.62, 40.41], [-1.23, 1.25, 40.4], [0.99, 4.44, 40.4], [-0.23, 2.95, 40.45], [-2.22, 9.12, 40.35], [-2.34, 6.62, 39.22], [-2.45, 2.03, 39.22], [-4.52, 3.88, 38.98], [0.01, 5.28, 38.98], [2.11, 6.07, 37.8], [-0.1, 2.86, 37.81], [-1.21, 6.06, 37.8], [-3.43, 2.87, 37.8], [-0.22, 7.76, 37.85], [-2.21, 4.36, 37.75], [-2.33, 1.86, 36.63], [-2.43, 6.84, 36.63], [-0.08, 5.5, 36.39], [-4.4, 3.7, 36.38], [-2.31, 4.5, 35.2], [-0.09, 7.67, 35.22], [-1.2, 1.3, 35.21], [1.02, 4.49, 35.21], [-0.2, 3.0, 35.26], [-2.19, 9.16, 35.16], [-2.24, 6.69, 34.07], [-2.46, 2.14, 34.05], [-4.58, 3.87, 33.73], [0.07, 5.25, 33.73], [2.13, 6.12, 32.57], [-0.09, 2.93, 32.6], [-1.21, 6.1, 32.59], [-3.4, 2.89, 32.57], [-0.18, 7.75, 32.6], [-2.2, 4.43, 32.55], [-2.19, 1.94, 31.51], [-2.52, 6.93, 31.55], [-0.15, 5.47, 31.02], [-4.36, 3.65, 31.0], [-2.27, 4.55, 29.96], [-0.1, 7.68, 29.85], [-1.28, 1.44, 30.0], [1.14, 4.44, 30.07], [-0.13, 3.02, 30.08], [-2.16, 9.13, 30.05], [-2.07, 6.58, 29.03], [-2.47, 2.38, 28.96], [-4.8, 8.63, 46.66], [0.15, 0.27, 46.66], [-6.76, 7.6, 45.75], [-4.58, 10.82, 45.75], [-5.48, 4.31, 45.58], [-3.62, 7.75, 45.59], [-4.6, 6.05, 45.68], [2.14, 5.98, 45.64], [2.17, 3.51, 44.66], [-6.9, 5.27, 44.66], [-0.23, 0.6, 44.07], [-4.4, 8.34, 44.07], [-2.33, 9.21, 43.03], [-4.57, 6.04, 43.04], [-5.66, 9.22, 43.05], [-7.88, 6.02, 43.04], [-4.62, 10.87, 43.09], [-6.7, 7.57, 43.03], [-6.69, 5.05, 41.89], [1.94, 3.69, 41.9], [-4.63, 8.62, 41.54], [0.05, 0.38, 41.53], [-6.77, 7.64, 40.39], [-4.55, 10.81, 40.41], [-5.66, 4.44, 40.4], [-3.44, 7.63, 40.4], [-4.66, 6.14, 40.45], [2.21, 5.93, 40.35], [2.09, 3.43, 39.22], [-6.88, 5.22, 39.22], [-0.09, 0.69, 38.98], [-4.42, 8.47, 38.98], [-2.32, 9.26, 37.8], [-4.53, 6.05, 37.81], [-5.64, 9.25, 37.8], [-7.86, 6.06, 37.8], [-4.65, 10.95, 37.85], [-6.64, 7.55, 37.75], [-6.76, 5.05, 36.63], [2.0, 3.65, 36.63], [-4.51, 8.69, 36.39], [0.03, 0.51, 36.38], [-6.74, 7.69, 35.2], [-4.52, 10.86, 35.22], [-5.63, 4.49, 35.21], [-3.41, 7.68, 35.21], [-4.63, 6.19, 35.26], [2.24, 5.97, 35.16], [2.19, 3.48, 34.04], [-6.87, 5.35, 34.02], [-0.14, 0.69, 33.7], [-4.37, 8.43, 33.7], [-2.3, 9.25, 32.56], [-4.54, 6.09, 32.59], [-5.62, 9.29, 32.55], [-7.85, 6.08, 32.54], [-4.6, 10.95, 32.58], [-6.65, 7.62, 32.46], [-6.74, 5.13, 31.39], [2.02, 3.78, 31.48], [-4.62, 8.68, 30.92], [0.09, 0.45, 30.89], [-6.64, 7.68, 29.87], [-4.53, 10.94, 29.8], [-5.73, 4.5, 30.05], [-3.27, 7.56, 29.97], [-4.64, 6.12, 30.05], [2.18, 6.09, 29.94], [2.22, 3.64, 28.86], [-6.78, 4.99, 28.66]], "relaxed_positions_A": [[-4.43, 5.92, 7.82], [-2.22, 10.85, 7.1], [-2.22, 9.61, 9.41], [-4.43, 8.13, 9.47], [-4.43, 6.38, 11.67], [-2.22, 11.03, 11.67], [-2.22, 9.57, 13.89], [-4.43, 8.11, 13.89], [-4.43, 6.38, 16.1], [-2.22, 11.03, 16.1], [-2.22, 9.57, 18.32], [-4.43, 8.11, 18.32], [-4.43, 6.38, 20.53], [-2.22, 11.03, 20.53], [-2.19, 9.57, 22.73], [-4.39, 8.1, 22.8], [-4.26, 6.47, 25.11], [-6.58, 4.87, 24.78], [-2.34, 10.21, 27.16], [-4.32, 8.32, 27.28], [-4.43, 12.3, 7.82], [2.21, 4.46, 7.1], [2.21, 3.23, 9.41], [-0.0, 1.75, 9.47], [0.0, 0.0, 11.67], [2.22, 4.65, 11.67], [2.22, 3.19, 13.89], [0.0, 1.73, 13.89], [0.0, 0.0, 16.1], [2.22, 4.65, 16.1], [2.22, 3.19, 18.32], [0.0, 1.73, 18.32], [0.0, 0.0, 20.53], [2.22, 4.65, 20.53], [-6.64, 9.54, 22.74], [-0.05, 1.78, 22.71], [4.36, 6.31, 24.77], [2.11, 4.66, 24.94], [2.14, 3.09, 27.03], [0.1, 1.31, 27.2], [-0.0, 5.92, 7.82], [-2.22, 4.46, 7.1], [-2.22, 3.23, 9.41], [-0.0, 8.13, 9.47], [0.0, 6.38, 11.67], [-2.22, 4.65, 11.67], [-2.22, 3.19, 13.89], [0.0, 8.11, 13.89], [0.0, 6.38, 16.1], [-2.22, 4.65, 16.1], [-2.22, 3.19, 18.32], [0.0, 8.11, 18.32], [0.0, 6.38, 20.53], [-2.22, 4.65, 20.53], [-2.25, 3.26, 22.8], [0.01, 8.12, 22.69], [-0.16, 6.34, 24.84], [-2.22, 4.53, 25.14], [-2.28, 2.48, 27.04], [-0.37, 8.33, 26.78], [-0.38, 5.4, 46.59], [-4.29, 3.42, 46.59], [-2.33, 4.38, 45.69], [-0.15, 7.59, 45.69], [-1.06, 1.08, 45.52], [0.8, 4.52, 45.52], [-0.18, 2.82, 45.62], [-2.3, 9.13, 45.58], [-2.26, 6.66, 44.6], [-2.48, 2.04, 44.6], [-4.66, 3.75, 44.01], [0.03, 5.11, 44.01], [2.1, 5.98, 42.97], [-0.14, 2.81, 42.98], [-1.23, 5.99, 42.98], [-3.45, 2.79, 42.98], [-0.2, 7.64, 43.03], [-2.27, 4.34, 42.97], [-2.27, 1.82, 41.83], [-2.5, 6.84, 41.83], [-0.21, 5.4, 41.48], [-4.39, 3.53, 41.47], [-2.35, 4.41, 40.33], [-0.13, 7.58, 40.34], [-1.24, 1.21, 40.33], [0.98, 4.4, 40.33], [-0.24, 2.91, 40.38], [-2.23, 9.08, 40.28], [-2.35, 6.58, 39.16], [-2.46, 1.99, 39.16], [-4.53, 3.84, 38.92], [0.01, 5.24, 38.91], [2.1, 6.03, 37.73], [-0.11, 2.82, 37.75], [-1.22, 6.02, 37.74], [-3.43, 2.83, 37.74], [-0.22, 7.72, 37.79], [-2.21, 4.32, 37.69], [-2.33, 1.82, 36.56], [-2.44, 6.8, 36.56], [-0.08, 5.46, 36.32], [-4.41, 3.67, 36.32], [-2.31, 4.46, 35.14], [-0.09, 7.63, 35.15], [-1.2, 1.26, 35.15], [1.01, 4.45, 35.15], [-0.21, 2.96, 35.2], [-2.2, 9.13, 35.09], [-2.21, 6.6, 34.05], [-2.53, 2.13, 34.05], [-4.6, 3.9, 33.64], [0.12, 5.21, 33.65], [2.14, 6.06, 32.55], [-0.09, 2.9, 32.58], [-1.2, 6.07, 32.55], [-3.4, 2.86, 32.54], [-0.24, 7.77, 32.58], [-2.14, 4.35, 32.51], [-2.17, 1.85, 31.53], [-2.58, 6.89, 31.57], [-0.14, 5.52, 30.98], [-4.29, 3.63, 30.94], [-2.22, 4.5, 30.01], [-0.1, 7.67, 29.86], [-1.27, 1.41, 30.01], [1.14, 4.41, 30.09], [-0.19, 3.06, 30.13], [-2.09, 9.06, 30.08], [-2.06, 6.52, 29.05], [-2.47, 2.34, 28.99], [-4.81, 8.59, 46.59], [0.14, 0.23, 46.59], [-6.76, 7.57, 45.69], [-4.58, 10.78, 45.69], [-5.49, 4.27, 45.52], [-3.63, 7.71, 45.52], [-4.61, 6.01, 45.62], [2.13, 5.94, 45.58], [2.17, 3.47, 44.6], [-6.91, 5.23, 44.6], [-0.23, 0.56, 44.01], [-4.4, 8.3, 44.01], [-2.34, 9.17, 42.97], [-4.57, 6.0, 42.98], [-5.67, 9.18, 42.98], [-7.88, 5.98, 42.98], [-4.63, 10.83, 43.03], [-6.7, 7.53, 42.97], [-6.7, 5.01, 41.83], [1.93, 3.65, 41.83], [-4.64, 8.59, 41.48], [0.04, 0.34, 41.47], [-6.78, 7.6, 40.33], [-4.56, 10.77, 40.34], [-5.67, 4.4, 40.33], [-3.45, 7.59, 40.33], [-4.67, 6.1, 40.38], [2.2, 5.89, 40.28], [2.08, 3.39, 39.16], [-6.89, 5.18, 39.16], [-0.1, 0.65, 38.92], [-4.43, 8.43, 38.91], [-2.33, 9.22, 37.73], [-4.54, 6.01, 37.75], [-5.65, 9.21, 37.74], [-7.86, 6.02, 37.74], [-4.65, 10.91, 37.79], [-6.64, 7.51, 37.69], [-6.76, 5.01, 36.56], [1.99, 3.61, 36.56], [-4.51, 8.65, 36.32], [0.02, 0.48, 36.32], [-6.74, 7.65, 35.14], [-4.52, 10.82, 35.15], [-5.63, 4.45, 35.15], [-3.42, 7.64, 35.15], [-4.64, 6.15, 35.2], [2.23, 5.94, 35.09], [2.21, 3.38, 34.03], [-6.95, 5.35, 34.03], [-0.16, 0.72, 33.62], [-4.33, 8.39, 33.63], [-2.3, 9.18, 32.53], [-4.57, 6.07, 32.56], [-5.62, 9.25, 32.51], [-7.85, 6.06, 32.51], [-4.67, 10.98, 32.56], [-6.59, 7.55, 32.41], [-6.71, 5.01, 31.46], [1.95, 3.76, 31.53], [-4.62, 8.72, 30.9], [0.17, 0.43, 30.84], [-6.6, 7.62, 29.84], [-4.56, 10.92, 29.86], [-5.74, 4.45, 30.07], [-3.26, 7.51, 29.96], [-4.7, 6.12, 30.08], [2.25, 6.03, 29.97], [2.23, 3.58, 28.92], [-6.85, 4.99, 28.74]], "largest_force_eV_per_A": 0.022}, "notes_on_the_results": {"warnings": ["In the slab of NdAlO₃, the elements' potentials have shifted from the bulk's by amounts that differ by 0.35 eV, and their mean places its edges.", "NdAlO₃'s bare levels, and so the dipole, are those of its partly filled plane, and may be far from a real surface's. So may the line-up, where the crystals hardly bond."]}, "run_times": ["structure search with the learned potential PET-MAD and D3 (200 atoms): 631 s on 16 vCPUs (AMD EPYC).", "r²SCAN+rVV10 potentials and edges of a bulk crystal in our DFT code, 2 runs (4 to 10 atoms): 5 s each on 16 vCPUs (AMD EPYC).", "HSE06 band edges of a bulk crystal in our DFT code (4 atoms): 8 s on 16 vCPUs (AMD EPYC).", "HSE06 band edges of a bulk crystal in our DFT code (10 atoms): 22 s on 16 vCPUs (AMD EPYC).", "r²SCAN+rVV10 relaxation of a slab in our DFT code, 5 runs (60 to 200 atoms): 34 to 865 s each on 16 vCPUs (AMD EPYC, Intel Xeon).", "r²SCAN+rVV10 single point of a slab in our DFT code, 5 runs (60 to 200 atoms): 62 to 1,034 s each on 16 vCPUs (AMD EPYC)."]}